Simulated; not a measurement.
{"formula": "FrAg2Br3", "space_group": "Cmcm", "property": "Bader charges", "method": {"name": "r²SCAN+rVV10, with Bader's analysis of the density", "program": "our DFT code", "known_error": "In our tests on over 100 crystals, our DFT code's and VASP's mean charges of an element differed by 0.01 e in the median, and by about 0.3 e at most, in perchlorates, where our DFT code's match a calculation with all the electrons."}, "notes": ["Sites are numbered by element in the order of the structure's list, and are given only where an element's atoms differ by 0.05 e or more.", "A Bader charge is not an oxidation state: in a salt it's usually smaller, and in an alloy it also counts how the atoms share the space.", "Our own script averages the atoms' charges, and gives any maximum of the density on a bond between two like atoms of a non-metal or metalloid to those atoms.", "The values leave out spin–orbit coupling.", "The remaining notes are on the crystal's structure and ground state.", "Nearly all the compounds of Fr from which the hull is built are copies of like elements' compounds, so a missing competing phase is likelier than usual.", "r²SCAN+rVV10 puts Cu's and Ag's filled d levels too high, so such a compound's gap is typically 1 to 2 eV too narrow, and can close."], "values": {"mean_charges_e": {"Fr": 0.87, "Ag": 0.42, "Br": -0.57}, "charges_of_unlike_sites_e": {"Br1": -0.53, "Br2": -0.59}, "mean_basin_volumes_Å3": {"Fr": 44.0, "Ag": 22.3, "Br": 36.3}}, "structure": {"cell": {"a": 10.528, "b": 12.757, "c": 5.921}, "sites": [["Fr", "4c", 0, 0.1866, 0.25], ["Ag", "8e", 0.3305, 0, 0], ["Br", "4c", 0, 0.6223, 0.25], ["Br", "8g", 0.2046, 0.8626, 0.25]], "relaxed_in": "r²SCAN+rVV10", "starting_structure": "a guess, made by putting other elements into another crystal's structure, with its cell estimated from like compounds, by learned potentials and a fit to DFT's volumes"}, "ground_state": {"method": "r²SCAN+rVV10", "program": "our DFT code", "energy_above_hull_meV_per_atom": 19, "magnetic_order": "none"}, "run_times": {"this_property": ["Our DFT code, r²SCAN+rVV10 single point with Bader charges (12 atoms, 120 k-points): 51 s on 4 vCPUs (Intel Xeon)."]}}